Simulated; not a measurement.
{"title": "Sb (adatom) + As (top layer) → Sb (top layer) + As (adatom), on Si(001)-2×1, with its top layer of As", "sort": "incorporation of an adatom", "process": "epitaxy on Si from the vapour, or its doping, pretreatment or contamination", "equation": "Sb (adatom) + As (top layer) → Sb (top layer) + As (adatom)", "surface": "Si(001)-2×1, with its top layer of As: rows of dimers, eight to a cell. It is clean.", "series": [{"series": "incorporation of an adatom, as the dopant changes (crystal: Si; face: (001)-2×1; cover: none; top layers: with its top layer of As)", "what_changes": "the dopant", "here": "Sb"}, {"series": "incorporation of an adatom, as the top layers change (dopant: Sb; crystal: Si; face: (001)-2×1; cover: none)", "what_changes": "the top layers", "here": "with its top layer of As"}], "method": {"slab": "The slab has 7 atomic layers, and was built at the bulk's r²SCAN+rVV10 lattice constants. Its lowest two layers are held, as is the underside's ending of H. The top's reconstruction and cover were chosen, and weren't tested against others. For this record DFT relaxed all but the 64 held atoms of the slab's 145 (Si₉₆SbAs₁₆H₃₂), in a periodic cell of 15.37 by 15.37 Å at 90° (2.36 nm²) that is 25 Å high.", "dft": "Plane-wave PAW DFT in our DFT code, with a cutoff of 510 eV (around which the plane waves fade out), the single k-point (0.25, 0.25), Gaussian smearing of 0.02 eV and a dipole correction. Structures were converged on r²SCAN+rVV10's own forces, to 0.03 eV/Å unless a doubt says otherwise, by our optimiser, in which a learned potential only chooses the next point. Each energy is then a single point with a search for lower electronic states, magnetic ones included. The values in HSE06-D3(BJ), rev-vdW-DF2, RPBE and ωB97M-V are such single points on r²SCAN+rVV10's structures, and not those methods' own minima or saddles. RPBE has no dispersion term, so can put a state that dispersion binds, as it does a large adsorbed molecule, far too high.", "search": "Where a state's sites or forms were searched, that was done with the potential PET-MAD (PET-MAD-S 1.6, learned from r²SCAN without spin), with D3(BJ) added. DFT relaxed the lowest few, and its lowest is given, passing over any that were seen to have split or swapped atoms. A lower form may exist. Further starts, with the atom inside an opened dimer, were built by rule.", "warnings": "The optimiser's points go through the program's interface for dynamics, which can warn of a trajectory's energy whenever the search jumps to an unrelated structure. A real change of electronic state at a given structure shows against its single point, and is then listed as a doubt."}, "known_errors": ["This sort of energy hasn't been checked against measurements.", "On our structures, mostly of non-metals, VASP's single points repeated 133 of r²SCAN+rVV10's barriers to 0.008 eV on average (1% of their mean size), and 159 reaction energies to 0.012 eV (1%). A finer k-mesh moved such values by under 0.01 eV on average (under 1%), and by 0.17 eV at most.", "Energies are electronic ones, extrapolated to no smearing, with no zero-point, thermal or entropy terms and no spin–orbit coupling. They hold for this slab and coverage, and the slab's size wasn't varied for this case."], "doubts": ["Some of these results are doubtful; see the notes after them."], "values": [{"quantity": "incorporation energy", "definition": "The change in energy as an adatom of Sb and one As atom of the top layer swap roles, which is negative where that is favoured. Each adatom is in the lowest place that was found near the site, other than those in which it enters the lattice, which can be lower, and apart from any that only this narrow cell allows. The displaced atom is kept out of the dopant's own bonds to the layer below, where it can lie lower. No path between the two was calculated.", "eV": {"r²SCAN+rVV10": 0.12, "HSE06-D3(BJ)": 0.07, "rev-vdW-DF2": 0.12, "RPBE": 0.15}, "agreement": "The slab's 3 methods with dispersion agree on the sign, and span 0.05 eV, or 42% of r²SCAN+rVV10's value. RPBE, without dispersion, has the same sign as r²SCAN+rVV10."}], "states": {"about": "All of these are r²SCAN+rVV10's, unless a key names another method. An atom's number is its place in the cell, and a bonded neighbour is any atom within about 1.3 times the sum of the covalent radii, which at a saddle can be a mere contact. Bader's charges are left out where their basins were doubtful, and on a slab with covalent bonds between like atoms, where their signs can mislead. Löwdin's are on another scale, and are too positive by the electrons that their orbitals miss, as their mean shows. Atoms' moments are Hirshfeld's. A slab's gap and edges are those of the whole thin slab at its k-points, surface states and underside included, so they aren't the material's own. Those points omit Γ, so they can overstate even the slab's gap, and serve only to compare states. The dipole is the whole cell's, and is positive where its positive end is on top.", "each": [{"state": "Sb as an adatom", "formula": "Si₉₆SbAs₁₆H₃₂", "forms_relaxed_by_dft": 5, "bonded_neighbours_Å": {"Sb145": "As11 2.64, As12 2.64", "As11": "Si23 2.42, Si27 2.42, Sb145 2.64"}, "loewdin_charges_e": {"Sb145": 0.26, "As11": -0.17, "mean of all atoms": 0.04}, "moments_muB": {"cell": 1.0, "Sb145": 0.79}, "gap_eV": {"r²SCAN+rVV10": 1.21, "HSE06-D3(BJ)": 1.62}, "band_edges_from_the_vacuum_eV": {"r²SCAN+rVV10": {"highest_filled": -5.78, "lowest_empty": -4.57}, "HSE06-D3(BJ)": {"highest_filled": -5.99, "lowest_empty": -4.37}}, "dipole_e_Å": -0.53, "positions_Å": "As11 7.44 7.69 15.17; As12 11.78 7.69 15.17; Si23 7.77 5.76 13.75; Si27 7.77 9.61 13.75; Sb145 9.61 7.71 16.67"}, {"state": "Sb in the top layer, and the As atom that it displaced as an adatom nearby", "formula": "Si₉₆SbAs₁₆H₃₂", "forms_relaxed_by_dft": 10, "bonded_neighbours_Å": {"As145": "As8 2.44, As7 2.44", "Sb11": "Si23 2.64, Si27 2.64, As12 2.74"}, "loewdin_charges_e": {"As145": 0.07, "Sb11": 0.18, "mean of all atoms": 0.04}, "moments_muB": {"cell": 1.0, "As145": 0.73}, "gap_eV": {"r²SCAN+rVV10": 1.1, "HSE06-D3(BJ)": 1.54}, "band_edges_from_the_vacuum_eV": {"r²SCAN+rVV10": {"highest_filled": -5.82, "lowest_empty": -4.73}, "HSE06-D3(BJ)": {"highest_filled": -6.03, "lowest_empty": -4.49}}, "dipole_e_Å": -0.59, "positions_Å": "As7 7.52 3.77 15.20; As8 11.67 3.84 15.20; Sb11 8.34 7.67 15.41; As12 11.07 7.69 15.21; Si23 7.75 5.69 13.76; Si27 7.83 9.67 13.76; As145 9.59 4.13 16.44"}]}, "notes_on_the_results": {"doubts": ["The slab is bonded otherwise in the state “Sb in the top layer, and the As atom that it displaced as an adatom nearby” than in “Sb as an adatom” (As7–As8 parted), so the energy between them includes that rebuilding."]}, "run_times": ["relaxations with the learned potential PET-MAD and D3(BJ), 2 runs (145 atoms): 267 to 427 s each on 8 vCPUs (AMD EPYC, Intel Xeon).", "r²SCAN+rVV10 relaxation in our DFT code, with the learned potential PET-MAD choosing the steps, 15 runs (145 atoms): 248 to 1,234 s each on 16 vCPUs (AMD EPYC, Intel Xeon).", "r²SCAN+rVV10 single point in our DFT code, with a search for lower electronic states, 15 runs (145 atoms): 145 to 656 s each on 16 vCPUs (AMD EPYC, Intel Xeon).", "rev-vdW-DF2 single point in our DFT code, with a search for lower electronic states, 2 runs (145 atoms): 150 to 315 s each on 16 vCPUs (AMD EPYC, Intel Xeon).", "RPBE single point in our DFT code, with a search for lower electronic states, 2 runs (145 atoms): 90 to 166 s each on 16 vCPUs (AMD EPYC, Intel Xeon).", "HSE06-D3(BJ) single point in our DFT code, with a search for lower electronic states, 2 runs (145 atoms): 23 to 27 s each on one H100.", "ωB97M-V single point in our DFT code, with a search for lower electronic states (145 atoms): 82 s on one H100."]}